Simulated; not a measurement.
{"material": "R-3m Bi(01-12) on R-3c Ga₂O₃(0001)", "family": "metals on semiconductors and insulators", "design": {"substrate": "Ga2O3 R-3c", "film": "Bi", "fit": 1}, "method": "One abrupt interface between two stoichiometric slabs in vacuum, at 0 K, with the film strained to the substrate. Indices are on the axes of each space group's standard setting. Each crystal was relaxed beforehand in r²SCAN+rVV10 in VASP. The learned potential PET-MAD ranked its faces and endings, and with D3 chose the arrangement, and but for magnetic metals and some other magnets set the film's thinning and inner displacements and each slab's far face, which DFT holds as they are. r²SCAN+rVV10 in our DFT code (PAW, 480 eV, dipole correction) relaxed up to 6 Å on each side of the interface, and the same atoms of each slab alone, for up to three pairs of endings. The values are those of the pair with the highest work of separation less the cost of its two cuts, which is the potential's less what the bare slabs gain in DFT. Band edges are those of the unstrained bulk crystals in HSE06, plus any spin–orbit shift from r²SCAN in VASP, lined up by the atoms' potentials in each slab's middle, and followed to the interface along any field there.", "check_against_measurements": {"summary": "The barriers were compared with published measurements on 249 pairs, whatever face was measured and with a pair's two barriers related by its measured gap, and were 0.45 eV off for electrons and 0.53 for holes (root mean square), with the largest misses on wide gaps. Their differences between two substrates under one metal beat predicting none, though for electrons only narrowly without the gaps of over 5 eV, but those between two metals on one substrate didn't: they were 0.44 eV off against 0.38, though 70% of those measured at 0.2 eV or more had the right sign. The works were compared with those of 62 pairs, mostly from liquid drops on ceramics or glass and then raised by 28% (the median by which the solid metals' calculated surface energies exceed their liquids' measured surface tensions), and were 0.76 J/m² too high on average, most of all on nitrides, SiC and diamond, and their differences were worse than predicting none (1.04 against 0.54 J/m²). The dipole is unchecked. Where two metals' barriers were calculated to differ by 0.65 eV or more, the measured difference was typically a third of that, so a ranking of metals is the calculation's, and may not hold in real contacts. The 25 electron barriers that were calculated at 0.6 eV or less, with 1.5 eV or more for holes, were 0.5 eV too low on average. About a fifth of the library was added after this comparison: most of its magnets, ordered alloys and semimetals, every crystal of over 24 atoms, and those with Pr, Nd or a noble gas. Eleven electron barriers with those metals, seven of them Cr's, were then 0.77 eV off, or 0.43 without Cr on BN, which was 2.2 eV too low. Three more were stopped unfinished.", "properties": {"electron barrier": {"bar": "missed, with an error in a change of substrate of 0.63 eV, against a bar of 0.40 and 1.31 for predicting no change", "least_change_taken_as_resolved": "0.65 eV"}, "hole barrier": {"bar": "missed, with an error in a change of substrate of 0.80 eV, against a bar of 0.40 and 1.71 for predicting no change", "least_change_taken_as_resolved": "0.8 eV"}}, "failed": {"a barrier's change between two metals on one substrate": "an error of 0.44 eV, against a bar of 0.40 and 0.38 for predicting no change", "work of separation": "an error in a change of 1.04 J/m², against a bar of 0.45 and 0.54 for predicting no change"}}, "known_limit": "Against measurements of liquid metals on crystals with a gap, this method's works of separation did worse than predicting no change. They are those of ideal, clean faces, and can be many times the measured ones, above all on diamond, SiC and nitrides. Our DFT code often warns that a k-mesh, which is shifted off Γ, lacks the crystal's symmetry. For 107 bulk crystals with that warning, the HSE06 gaps were within 0.1 eV of VASP's. Its effect on the slabs is untested.", "warnings": ["So thin a slab of Bi(01-12) tends to pair its four planes into two bilayers, and then lacks the bulk's interior.", "Nothing tests how far the two crystals would react in time, or whether this interface could be grown. Other faces, endings or oxygen contents can give very different values."], "caution": "Some of these results are doubtful; see the notes after them.", "substrate": {"formula": "Ga2O3", "space_group": "R-3c", "lattice_lengths_A": [4.985, 4.985, 13.421], "face": "(0001)", "cells_in_the_ending": 1, "outer_planes_before_relaxing": "Ga, O₃ at 0.8 Å, Ga at 1.6 Å, Ga at 2.2 Å", "on_the_relaxed_bare_face": "each element's outermost atom lies at a depth of 0.0 Å for Ga and 0.1 Å for O", "hse06_gap_eV": 4.63, "r2scan_rvv10_gap_without_spin_orbit_coupling_eV": 3.53, "spin_orbit_coupling_included": true, "bare_ionisation_energy_eV": 7.95, "bare_electron_affinity_eV": 3.31}, "film": {"formula": "Bi", "space_group": "R-3m", "lattice_lengths_A": [4.524, 4.524, 12.052], "face": "(01-12)", "cells_in_the_ending": 1, "outer_planes_before_relaxing": "Bi₂, Bi₂ at 3.4 Å", "note": "The lattice lengths are the unstrained crystal's, and the bare levels the strained film's.", "bare_work_function_eV": 3.98}, "fit": "2 cells of Bi(01-12) on 2 of Ga₂O₃(0001), with [01-1-1] along [1-210], in 43.1 Å² and 96 atoms; the film is strained by +4.0% and −4.6% in the plane and −0.1% along its normal", "values": {"electron_barrier_eV": 1.48, "hole_barrier_eV": 3.15, "work_of_separation_J_per_m2": 0.61, "shortest_distance_across_A": 2.78, "interface_dipole_eV": -0.82}, "standard_errors": {}, "definitions": {"electron_barrier_eV": "The substrate's conduction edge less the Fermi level.", "hole_barrier_eV": "The Fermi level less the substrate's valence edge.", "work_of_separation_J_per_m2": "The energy to part the interface into two relaxed slabs, with the film still strained.", "shortest_distance_across_A": "The shortest distance between an atom of the substrate and one of the film.", "interface_dipole_eV": "How far joining raises the film's levels against the substrate's, from where a common vacuum level puts them."}, "search": ["the learned potential PET-MAD, with D3's dispersion, relaxed 32 placings, and has a work of separation of 0.64 J/m² for this one", "Ga₂O₃ ends, before relaxing and in one cell of its face, in Ga, O₃ at 0.8 Å, Ga at 1.6 Å, Ga at 2.2 Å", "Bi ends, before relaxing and in one cell of its face, in Bi₂, Bi₂ at 3.4 Å"], "other_endings": [], "bonding": "shortest distance across 2.78 Å (Bi–Ga, the film's atom first); contacts within 1.17 times their covalent radii and 0.7 Å of both atoms' shortest: Bi–Ga 2.3 per nm² at 2.78 Å", "structure": {"cell_A": [[4.985, 0.0, 0.0], [0.0, 8.635, 0.0], [0.0, 0.0, 43.2]], "symbols": "Ga O O O Ga Ga O O O Ga Ga O O O Ga Ga O O O Ga Ga O O O Ga Ga O O O Ga Ga O O O Ga Ga O O O Ga Ga O O O Ga Ga O O O Ga Ga O O O Ga Ga O O O Ga Ga O O O Ga Ga O O O Ga Ga O O O Ga Ga O O O Ga Bi Bi Bi Bi Bi Bi Bi Bi Bi Bi Bi Bi Bi Bi Bi Bi", "substrate_atoms": 80, "positions_from_the_learned_potential_A": [[4.99, 2.88, 7.38], [1.77, 2.94, 7.52], [4.05, 4.38, 7.52], [4.15, 1.32, 7.52], [2.49, 1.44, 8.4], [2.49, 4.32, 8.76], [3.26, 2.78, 9.75], [0.95, 1.43, 9.76], [3.27, 0.11, 9.76], [4.98, 2.88, 10.61], [2.49, 1.44, 11.17], [4.23, 1.57, 12.01], [1.51, 2.88, 12.01], [4.23, 4.19, 12.01], [2.49, 4.32, 12.83], [4.99, 2.88, 13.42], [0.76, 1.31, 14.24], [0.98, 4.32, 14.24], [3.25, 3.01, 14.24], [2.49, 1.44, 15.07], [2.49, 4.32, 15.66], [1.74, 0.13, 16.48], [4.01, 1.44, 16.48], [1.74, 2.75, 16.48], [4.99, 2.88, 17.3], [2.49, 1.44, 17.89], [0.77, 4.19, 18.72], [3.48, 2.88, 18.71], [0.76, 1.56, 18.73], [2.5, 4.31, 19.54], [0.0, 2.88, 20.12], [1.74, 2.98, 20.95], [4.03, 4.33, 20.96], [4.21, 1.32, 20.96], [2.49, 1.46, 21.96], [2.49, 4.3, 22.3], [3.22, 2.81, 23.21], [0.94, 1.39, 23.21], [3.33, 0.13, 23.24], [4.98, 2.89, 23.59], [2.49, 7.2, 7.38], [4.26, 7.26, 7.52], [1.55, 0.06, 7.52], [1.66, 5.63, 7.52], [4.98, 5.76, 8.4], [4.98, 0.0, 8.76], [0.77, 7.09, 9.75], [3.44, 5.75, 9.76], [0.78, 4.42, 9.76], [2.49, 7.2, 10.61], [4.99, 5.76, 11.17], [1.74, 5.89, 12.01], [4.01, 7.2, 12.01], [1.74, 8.51, 12.01], [4.99, 8.64, 12.83], [2.49, 7.2, 13.42], [3.25, 5.63, 14.24], [3.47, 8.64, 14.24], [0.76, 7.33, 14.24], [4.99, 5.76, 15.07], [4.99, 8.64, 15.66], [4.23, 4.45, 16.48], [1.51, 5.76, 16.48], [4.23, 7.07, 16.48], [2.49, 7.2, 17.3], [4.99, 5.76, 17.89], [3.25, 8.5, 18.72], [0.97, 7.2, 18.73], [3.24, 5.88, 18.72], [4.98, 0.01, 19.54], [2.49, 7.2, 20.09], [4.2, 7.29, 21.01], [1.55, 8.63, 21.0], [1.72, 5.68, 21.01], [4.98, 5.73, 21.96], [4.99, 0.03, 22.31], [0.71, 7.15, 23.24], [3.43, 5.68, 23.23], [0.83, 4.44, 23.2], [2.5, 7.19, 23.19], [4.64, 7.22, 35.82], [2.55, 0.74, 35.76], [2.21, 0.74, 32.71], [0.08, 7.21, 32.74], [4.74, 2.89, 29.42], [2.68, 0.69, 29.2], [2.39, 0.75, 26.15], [0.27, 7.2, 26.13], [4.64, 2.9, 35.82], [2.55, 5.06, 35.76], [2.21, 5.05, 32.71], [0.08, 2.9, 32.74], [4.84, 7.22, 29.21], [2.69, 5.1, 29.24], [2.39, 5.04, 26.2], [0.31, 2.89, 26.39]], "relaxed_positions_A": [[4.99, 2.88, 7.38], [1.77, 2.94, 7.52], [4.05, 4.38, 7.52], [4.15, 1.32, 7.52], [2.49, 1.44, 8.4], [2.49, 4.32, 8.76], [3.26, 2.78, 9.75], [0.95, 1.43, 9.76], [3.27, 0.11, 9.76], [4.98, 2.88, 10.61], [2.49, 1.44, 11.17], [4.23, 1.57, 12.01], [1.51, 2.88, 12.01], [4.23, 4.19, 12.01], [2.49, 4.32, 12.83], [4.99, 2.88, 13.42], [0.76, 1.31, 14.24], [0.98, 4.32, 14.24], [3.25, 3.01, 14.24], [2.49, 1.44, 15.07], [2.49, 4.32, 15.66], [1.74, 0.13, 16.48], [4.01, 1.44, 16.48], [1.74, 2.75, 16.48], [4.99, 2.88, 17.3], [2.49, 1.44, 17.89], [0.76, 4.19, 18.71], [3.48, 2.88, 18.7], [0.76, 1.56, 18.71], [2.5, 4.31, 19.53], [0.0, 2.88, 20.13], [1.74, 2.99, 20.93], [4.02, 4.33, 20.94], [4.2, 1.31, 20.94], [2.49, 1.46, 21.96], [2.49, 4.29, 22.3], [3.24, 2.81, 23.19], [0.93, 1.4, 23.17], [3.32, 0.12, 23.22], [4.99, 2.89, 23.65], [2.49, 7.2, 7.38], [4.26, 7.26, 7.52], [1.55, 0.06, 7.52], [1.66, 5.63, 7.52], [4.98, 5.76, 8.4], [4.98, 0.0, 8.76], [0.77, 7.09, 9.75], [3.44, 5.75, 9.76], [0.78, 4.42, 9.76], [2.49, 7.2, 10.61], [4.99, 5.76, 11.17], [1.74, 5.89, 12.01], [4.01, 7.2, 12.01], [1.74, 8.51, 12.01], [4.99, 8.64, 12.83], [2.49, 7.2, 13.42], [3.25, 5.63, 14.24], [3.47, 8.64, 14.24], [0.76, 7.33, 14.24], [4.99, 5.76, 15.07], [4.99, 8.64, 15.66], [4.23, 4.45, 16.48], [1.51, 5.76, 16.48], [4.23, 7.07, 16.48], [2.49, 7.2, 17.3], [4.99, 5.76, 17.89], [3.25, 8.5, 18.71], [0.97, 7.21, 18.72], [3.24, 5.88, 18.71], [4.98, 0.01, 19.54], [2.49, 7.2, 20.09], [4.2, 7.29, 20.99], [1.55, 8.63, 20.98], [1.72, 5.67, 20.98], [4.98, 5.73, 21.95], [4.98, 0.03, 22.3], [0.71, 7.15, 23.21], [3.43, 5.68, 23.21], [0.83, 4.43, 23.16], [2.49, 7.19, 23.19], [4.63, 7.22, 35.8], [2.55, 0.74, 35.75], [2.2, 0.74, 32.69], [0.07, 7.21, 32.72], [4.75, 2.89, 29.49], [2.67, 0.71, 29.25], [2.38, 0.76, 26.17], [0.28, 7.21, 26.18], [4.63, 2.9, 35.8], [2.55, 5.06, 35.75], [2.2, 5.05, 32.69], [0.07, 2.9, 32.72], [4.81, 7.22, 29.28], [2.68, 5.08, 29.28], [2.38, 5.04, 26.22], [0.31, 2.9, 26.41]], "largest_force_eV_per_A": 0.051}, "notes_on_the_results": {"warnings": ["Bi has few states at its Fermi level, which its faces, strain or doping can therefore move, and it's calculated without spin–orbit coupling."]}, "run_times": ["structure search with the learned potential PET-MAD and D3 (96 atoms): 176 s on 16 vCPUs (Intel Xeon).", "r²SCAN+rVV10 potentials and edges of a bulk crystal in our DFT code (10 atoms): 5 s on 16 vCPUs (AMD EPYC).", "HSE06 band edges of a bulk crystal in our DFT code (10 atoms): 7 s on 16 vCPUs (AMD EPYC).", "r²SCAN+rVV10 relaxation of a slab in our DFT code, 3 runs (16 to 96 atoms): 38 to 491 s each on 16 vCPUs (AMD EPYC, Intel Xeon).", "r²SCAN+rVV10 single point of a slab in our DFT code, 2 runs (80 to 96 atoms): 171 to 312 s each on 60 vCPUs (Intel Xeon).", "r²SCAN+rVV10 single point of a slab in our DFT code (16 atoms): 43 s on 16 vCPUs (AMD EPYC)."]}